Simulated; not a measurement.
{"property": "nucleation of a metal on a surface: a small cluster, flat against heaped", "metal": "Al", "atoms": 4, "substrate": "α-cristobalite SiO₂(101) with 2.4 OSiMe₃ and 2.4 OH per nm²", "series": ["Al clusters on α-cristobalite SiO₂(101) with 2.4 OSiMe₃ and 2.4 OH per nm², by the number of atoms", "Clusters of 4 atoms on α-cristobalite SiO₂(101) with 2.4 OSiMe₃ and 2.4 OH per nm², by the metal", "Clusters of 4 Al atoms, by the substrate"], "slab": "The slab was cut from the bulk crystal, with two sheets of tetrahedra. Its lowest layers are held at the bulk's places, and their cut bonds are capped with H. Its top was annealed with the learned potential PET-MAD-S 1.6, and r²SCAN+rVV10 then chose among several forms. SiMe₃ took the place of H in half of the silanols. Its cell has 160 atoms. The groups are crowded, and this is one of several ways to place them.", "method": "Plane-wave PAW DFT, with a dipole correction, a 2×2 k-mesh and 0.03 eV of Gaussian smearing, from which the energies are extrapolated to none. r²SCAN+rVV10 (cutoff 570 eV) chose the structures. PBEsol (510 eV) and rev-vdW-DF2 (510 eV) relaxed those again wherever they give a value, with no wider search. All are on r²SCAN+rVV10's lattice. HSE06+D3(BJ) (510 eV) gives single points on r²SCAN+rVV10's structures. In the DFT code each final energy had a search for lower electronic states with collinear spins, which doesn't try every magnetic order. There is no spin–orbit, zero-point or thermal term, and no vibrations were calculated. The free atom is in each method's lowest state, which needn't be the real atom's.", "search": "The learned potentials PET-MAD-S v1.6.0 and PET-OMat-S v1.0.0 (with D3) and a third one relaxed 562 random, grown and altered starts, some of them as deep as the lone adatom, and any that split or came within 4.3 Å of its periodic image was dropped. r²SCAN+rVV10 at 450 eV on a 1×1 k-mesh shifted off Γ began to relax 38 of their low structures, and went on with 9, of which 5 had the full settings. A potential also chose some of the relaxations' steps, but every structure here ends on DFT's own forces (at most 0.06 eV/Å, or 0.08 in the other relaxed methods).", "definitions": "A cluster is heaped if an atom sits on top of others, or stands over 1.2 Å above one and clearly further from the slab, so an upright one counts. Any other is called flat, and can be tilted, puckered or even three-dimensional. Either may be a saddle. One under which a bond of the slab has parted counts apart, as reacted. Reactions, alloying and defects weren't searched for. But for their difference, the energies are of the lower of flat and heaped, and a positive binding is a gain.", "known_errors": "This method missed our own marks against measurements. In r²SCAN+rVV10, dimers' binding on metals had a median error of 47% (0.09 eV; always guessing the measured median gives 34%), too strong in 6 of 14, with the right sign in 10 of 11 changes over 0.1 eV. Lone atoms' binding, nearly all on metals, had a median error of 26% (0.53 eV; always guessing the measured median gives 15%), too strong in 21 of 26, with the right sign in 48 of 62 changes over 0.1 eV. Whether the flat cluster of six is the lower gave the observed wetting in 50 of 59 pairs, and wrongly said 'wets' in 9 and 'does not wet' in 0, while guessing that metals alone are wetted gets 50. No nitride, silica or passivated face was among these. A search of twice the effort from another seed, on 25 random pairs of this sort, ended over 0.1 eV lower for 8 of 129 structures and as much higher for 1 (by at most 1.2 eV, or 11% of that one's binding against free atoms). It found 6 forms that the first hadn't, and missed 3. With a denser mesh (and a metal one layer thicker) or a wider sheet, the binding per atom of 12 clusters of four against free atoms moved by at most 0.09 eV (2%). Heaped less flat moved by at most 0.11 eV (10% of its mean size), but for one case whose new search missed the lowest heap, by 2.0 eV.", "doubts": ["Some of these results are doubtful; see the notes after them."], "note": "Its flat form's atoms differ in height by 1.5 Å, so that form isn't a level layer. Its heaped form reaches 3.4 Å deeper than the flat one, into the surface or a hollow of it, and so isn't a mound on top.", "energies_eV": {"heaped less flat, for the whole cluster (positive if flat is lower)": {"r²SCAN+rVV10": -0.62, "PBEsol": -0.49, "rev-vdW-DF2": -0.54, "HSE06+D3(BJ)": -0.74}, "binding per atom, against lone adatoms": {"r²SCAN+rVV10": 1.06, "PBEsol": 1.14, "rev-vdW-DF2": 0.92, "HSE06+D3(BJ)": 0.87}, "binding of the last atom, against a lone adatom": {"r²SCAN+rVV10": 1.82, "PBEsol": 2.0, "rev-vdW-DF2": 1.64}, "energy per atom over the bulk metal": {"r²SCAN+rVV10": 1.87, "PBEsol": 1.91, "rev-vdW-DF2": 1.64}, "binding per atom, against free atoms": {"r²SCAN+rVV10": 1.87, "PBEsol": 1.9, "rev-vdW-DF2": 1.71, "HSE06+D3(BJ)": 1.85}, "binding against two clusters, of 2 and 2 atoms": {"r²SCAN+rVV10": 2.9, "PBEsol": 3.0, "rev-vdW-DF2": 2.55, "HSE06+D3(BJ)": 2.45}}, "agreement_on_the_sign": {"heaped less flat, for the whole cluster (positive if flat is lower)": "all 4 methods agree", "binding per atom, against lone adatoms": "all 4 methods agree"}, "reacted_over_the_lowest_intact_in_r²SCAN+rVV10_eV": -1.75, "structures_in_r²SCAN+rVV10": {"surface_cell_ang": [[12.86, 0.0], [-2.05, 12.69]], "flat": {"shape": "planar", "raised_atoms": 0, "distances_between_neighbours_ang": [2.54, 2.54, 2.55, 2.55, 2.81], "each_atom's_nearest_in_the_slab_ang": ["H 3.44", "H 3.26", "H 3.52", "H 3.35"], "heights_over_the_clean_slab's_highest_atom_but_H_ang": [2.44, 1.88, 3.06, 3.42], "largest_move_of_a_slab_atom_but_H_ang": 0.14, "bader_charge_e": 0.08, "atoms'_Hirshfeld_moments_muB": [0.7, 0.3, 0.7, 0.3], "moment_of_the_cell_muB": 2.0, "highest_filled_and_lowest_empty_level_on_the_mesh_from_the_vacuum_eV": [-4.74, -3.97], "binding_within_the_cluster_lifted_off_and_frozen_eV": 6.52, "binding_of_that_frozen_cluster_to_the_slab_eV": 0.33, "distance_to_its_periodic_image_ang": 9.9, "atoms_from_its_middle_ang": ["Al -0.83 1.11 -0.26", "Al 1.65 1.05 -0.82", "Al 0.85 -1.06 0.36", "Al -1.67 -1.10 0.72"], "nearest_slab_atoms_ang": ["H 3.13 2.70 -3.20", "H -0.93 -3.17 -1.82", "H 4.48 1.71 -2.64", "H -0.32 3.35 -2.81", "H -4.08 -1.27 -1.73", "H 1.00 2.74 -3.81", "H 4.15 3.28 -1.88", "H -2.61 -1.62 -2.65", "H 2.04 -2.23 -2.81", "H -3.29 1.74 -2.83", "C 4.15 2.74 -2.82", "H -0.46 -0.62 -3.53"]}, "heaped": {"shape": "planar", "raised_atoms": 2, "distances_between_neighbours_ang": [2.47, 2.5, 2.5, 2.55, 2.74], "each_atom's_nearest_in_the_slab_ang": ["H 2.89, H 2.94, H 3.07", "O 1.95", "H 3.13, H 3.13, H 3.40, H 3.54, H 3.59", "H 3.52"], "heights_over_the_clean_slab's_highest_atom_but_H_ang": [-0.41, -1.54, 0.09, 1.16], "largest_move_of_a_slab_atom_but_H_ang": 1.22, "atoms'_Hirshfeld_moments_muB": [0.0, 0.0, 0.0, 0.0], "moment_of_the_cell_muB": 0.0, "highest_filled_and_lowest_empty_level_on_the_mesh_from_the_vacuum_eV": [-4.03, -3.05], "binding_within_the_cluster_lifted_off_and_frozen_eV": 6.5, "binding_of_that_frozen_cluster_to_the_slab_eV": 0.98, "distance_to_its_periodic_image_ang": 9.8, "atoms_from_its_middle_ang": ["Al 1.65 -1.26 -0.24", "Al 0.01 0.25 -1.37", "Al -1.69 1.21 0.26", "Al 0.03 -0.20 1.34"], "nearest_slab_atoms_ang": ["O -0.24 0.88 -3.20", "H -0.74 1.71 -3.16", "H 2.83 -1.80 -2.82", "H 0.14 -3.77 -0.51", "H 4.68 -0.85 0.06", "H 0.50 3.44 0.25", "H -2.48 4.01 -0.90", "H -1.74 -2.22 -2.32", "H 4.58 -0.50 -1.66", "Si -0.15 0.17 -4.74", "H -2.55 -1.90 -0.81"]}, "reacted": {"shape": "three-dimensional", "distances_between_neighbours_ang": [2.49, 2.63, 2.67, 2.71, 2.77], "each_atom's_nearest_in_the_slab_ang": ["H 1.84, O 2.10", "H 2.81, H 3.03", "H 1.74, O 1.85, O 2.07", "H 2.93, H 3.16, H 3.21"], "heights_over_the_clean_slab's_highest_atom_but_H_ang": [-1.82, 0.09, -2.26, -1.28], "slab_bonds_parted": {"H–O": 1}, "largest_move_of_a_slab_atom_but_H_ang": 0.87, "bader_charge_e": 2.06, "atoms'_Hirshfeld_moments_muB": [0.2, -0.2, 0.0, 0.0], "moment_of_the_cell_muB": 0.0, "highest_filled_and_lowest_empty_level_on_the_mesh_from_the_vacuum_eV": [-3.67, -2.68], "distance_to_its_periodic_image_ang": 9.1, "atoms_from_its_middle_ang": ["Al 1.82 -1.03 -0.50", "Al -0.04 -0.27 1.41", "Al 0.28 1.06 -0.94", "Al -2.06 0.24 0.04"], "nearest_slab_atoms_ang": ["H 1.89 0.81 -0.33", "O 0.83 -0.22 -2.17", "O 0.65 3.03 -1.45", "H 3.61 -3.00 -1.68", "H -1.75 3.13 0.36", "H 0.95 2.57 1.82", "O 4.46 0.39 -1.34", "H -1.60 -2.88 0.26", "H 3.21 0.97 1.52", "Si 0.46 4.11 -0.06", "H -3.80 -2.14 1.31", "Si 0.69 -1.02 -3.57", "O 1.44 -2.45 -3.44", "O 0.91 2.31 -3.94", "Si 0.86 3.62 -3.01"]}}, "states_in_HSE06+D3(BJ)": {"flat": {"moment_of_the_cell_muB": 2.0, "highest_filled_and_lowest_empty_level_on_the_mesh_from_the_vacuum_eV": [-4.79, -3.78]}, "heaped": {"moment_of_the_cell_muB": 0.0, "highest_filled_and_lowest_empty_level_on_the_mesh_from_the_vacuum_eV": [-4.2, -2.81]}, "clean slab": {"band_edges_from_the_vacuum_on_a_2x2_mesh_through_Gamma_eV": [-7.51, -0.78]}, "D3's_part_of_heaped_less_flat_which_can_jump_with_coordination_eV": -0.6}, "lone_adatom": {"binding_against_the_free_atom_eV": {"r²SCAN+rVV10": 0.81, "PBEsol": 0.76, "rev-vdW-DF2": 0.78, "HSE06+D3(BJ)": 0.97}, "in_r²SCAN+rVV10": {"each_atom's_nearest_in_the_slab_ang": ["O 2.15"], "heights_over_the_clean_slab's_highest_atom_but_H_ang": [-1.72], "largest_move_of_a_slab_atom_but_H_ang": 0.71, "bader_charge_e": 0.28, "atoms'_Hirshfeld_moments_muB": [0.6], "moment_of_the_cell_muB": 1.0, "highest_filled_and_lowest_empty_level_on_the_mesh_from_the_vacuum_eV": [-2.9, -1.49]}}, "free_atom's_unpaired_electrons": {"r²SCAN+rVV10": 1.0, "PBEsol": 1.0, "rev-vdW-DF2": 1.0, "HSE06+D3(BJ)": 1.0}, "bulk_metal_cohesive_energy_eV": {"r²SCAN+rVV10": 3.74, "PBEsol": 3.81, "rev-vdW-DF2": 3.35}, "clean_slab_in_r²SCAN+rVV10": {"band_edges_from_the_vacuum_on_a_2x2_mesh_through_Gamma_eV": [-6.86, -0.93]}, "other_runs": "Those of the lone adatom, the clean slab and the other references are in this pair's record of two atoms, and each smaller cluster's in its own.", "notes_on_the_results": {"doubts": ["Under the lone adatom, a slab atom over 4.5 Å away moved by 0.6 Å, so its energy may include a change of the surface itself.", "The lone adatom lies 1.7 Å below the slab's highest atom but H, and so in the surface or a hollow of it.", "Under the heaped cluster of 3, a slab atom over 4.5 Å away moved by 1.1 Å, so its energy may include a change of the surface itself.", "An atom of the heaped cluster of 3 lies 1.5 Å below the slab's highest atom but H, and so in the surface or a hollow of it.", "Under the heaped cluster, a slab atom over 4.5 Å away moved by 1.2 Å, so its energy may include a change of the surface itself.", "An atom of the heaped cluster lies 1.5 Å below the slab's highest atom but H, and so in the surface or a hollow of it.", "In r²SCAN+rVV10 the lone adatom has sunk into the surface, while 2 of the 4 atoms of the cluster that the energies use lie over 1.5 Å higher. So its bindings against lone adatoms include the cost of bringing those up, and don't say how atoms bind when they meet on top of the surface.", "With 3 and 4 Al a reacted structure lies lower in r²SCAN+rVV10, so the intact ones that the energies use are only metastable."]}, "run_times": ["relaxations with a learned potential, and not DFT, 5 runs (164 atoms): 1 to 23 s each on one shared H100.", "search for a cluster's structures on the learned potential PET-MAD-S v1.6.0 (164 atoms): 2,068 s on 8 vCPUs (AMD EPYC).", "search for a cluster's structures on the learned potential PET-OMat-S v1.0.0 (164 atoms): 1,107 s on 8 vCPUs (Intel Xeon).", "r²SCAN+rVV10 points of a first look at a cluster, in the DFT code, 10 runs (164 atoms): 13 to 21 s each on one H100.", "r²SCAN+rVV10 points of a first look at a cluster (first steps chosen on PET-MAD-S v1.6.0, corrected to them), in the DFT code, 11 runs (164 atoms): 22 to 40 s each on one H100.", "r²SCAN+rVV10 points of a first look at a cluster (first steps chosen on PET-OMat-S v1.0.0, corrected to them), in the DFT code, 16 runs (164 atoms): 21 to 42 s each on one H100.", "r²SCAN+rVV10 points that relax a cluster, in the DFT code, 6 runs (164 atoms): 11 to 16 s each on one H100.", "r²SCAN+rVV10 points that relax a cluster (first steps chosen on PET-MAD-S v1.6.0, corrected to them), in the DFT code, 2 runs (164 atoms): 60 to 62 s each on one H100.", "r²SCAN+rVV10 points that relax a cluster, with the search for lower states, in the DFT code, 4 runs (164 atoms): 23 to 46 s each on one H100.", "search for a cluster's structures at the lone adatom's depth, on the learned potential PET-MAD-S v1.6.0, 3 runs (164 atoms): 523 to 637 s each on 16 vCPUs (AMD EPYC).", "search for a cluster's structures at the lone adatom's depth, on the learned potential PET-OMat-S v1.0.0, 3 runs (164 atoms): 333 to 649 s each on 16 vCPUs (AMD EPYC, Intel Xeon).", "r²SCAN+rVV10 points that relax a cluster (first steps chosen on PET-OMat-S v1.0.0, corrected to them), in the DFT code (164 atoms): 50 s on one H100.", "r²SCAN+rVV10 points that relax a cluster, with the search for lower states (first steps chosen on PET-OMat-S v1.0.0, corrected to them), in the DFT code (164 atoms): 67 s on one H100.", "PBEsol points that relax a cluster, with the search for lower states, in the DFT code, 2 runs (164 atoms): 29 to 42 s each on one H100.", "rev-vdW-DF2 points that relax a cluster, with the search for lower states, in the DFT code, 2 runs (164 atoms): 28 to 48 s each on one H100.", "HSE06+D3(BJ) single point of a cluster on its slab, with the search for lower states, in the DFT code, 2 runs (164 atoms): 68 to 164 s each on one H100.", "r²SCAN+rVV10 single points of a cluster lifted off its slab, with the search for lower states, in the DFT code, 2 runs (4 atoms): 12 to 14 s each on one H100."]}